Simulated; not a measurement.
{"material": "P6₃/mmc Ti₂AlN(0001) on P-3m1 BaMg₂As₂(0001)", "family": "metals on semiconductors and insulators", "design": {"substrate": "BaMg2As2", "film": "Ti2AlN", "fit": 1}, "method": "One abrupt interface between two stoichiometric slabs in vacuum, at 0 K, with the film strained to the substrate. Indices are on the axes of each space group's standard setting. Each crystal was relaxed beforehand in r²SCAN+rVV10 in VASP. The learned potential PET-MAD ranked its faces and endings, and with D3 chose the arrangement, and but for magnetic metals and some other magnets set the film's thinning and inner displacements and each slab's far face, which DFT holds as they are. r²SCAN+rVV10 in our DFT code (PAW, 480 eV, dipole correction) relaxed up to 6 Å on each side of the interface, and the same atoms of each slab alone, for up to three pairs of endings. The values are those of the pair with the highest work of separation less the cost of its two cuts, which is the potential's less what the bare slabs gain in DFT. Band edges are those of the unstrained bulk crystals in HSE06, plus any spin–orbit shift from r²SCAN in VASP, lined up by the atoms' potentials in each slab's middle, and followed to the interface along any field there.", "check_against_measurements": {"summary": "The barriers were compared with published measurements on 249 pairs, whatever face was measured and with a pair's two barriers related by its measured gap, and were 0.45 eV off for electrons and 0.53 for holes (root mean square), with the largest misses on wide gaps. Their differences between two substrates under one metal beat predicting none, though for electrons only narrowly without the gaps of over 5 eV, but those between two metals on one substrate didn't: they were 0.44 eV off against 0.38, though 70% of those measured at 0.2 eV or more had the right sign. The works were compared with those of 62 pairs, mostly from liquid drops on ceramics or glass and then raised by 28% (the median by which the solid metals' calculated surface energies exceed their liquids' measured surface tensions), and were 0.76 J/m² too high on average, most of all on nitrides, SiC and diamond, and their differences were worse than predicting none (1.04 against 0.54 J/m²). The dipole is unchecked. Where two metals' barriers were calculated to differ by 0.65 eV or more, the measured difference was typically a third of that, so a ranking of metals is the calculation's, and may not hold in real contacts. The 25 electron barriers that were calculated at 0.6 eV or less, with 1.5 eV or more for holes, were 0.5 eV too low on average. About a fifth of the library was added after this comparison: most of its magnets, ordered alloys and semimetals, every crystal of over 24 atoms, and those with Pr, Nd or a noble gas. Eleven electron barriers with those metals, seven of them Cr's, were then 0.77 eV off, or 0.43 without Cr on BN, which was 2.2 eV too low. Three more were stopped unfinished.", "properties": {"electron barrier": {"bar": "missed, with an error in a change of substrate of 0.63 eV, against a bar of 0.40 and 1.31 for predicting no change", "least_change_taken_as_resolved": "0.65 eV"}, "hole barrier": {"bar": "missed, with an error in a change of substrate of 0.80 eV, against a bar of 0.40 and 1.71 for predicting no change", "least_change_taken_as_resolved": "0.8 eV"}}, "failed": {"a barrier's change between two metals on one substrate": "an error of 0.44 eV, against a bar of 0.40 and 0.38 for predicting no change", "work of separation": "an error in a change of 1.04 J/m², against a bar of 0.45 and 0.54 for predicting no change"}}, "known_limit": "Against measurements of liquid metals on crystals with a gap, this method's works of separation did worse than predicting no change. They are those of ideal, clean faces, and can be many times the measured ones, above all on diamond, SiC and nitrides.", "warnings": ["Nothing tests how far the two crystals would react in time, or whether this interface could be grown. Other faces, endings or oxygen contents can give very different values."], "caution": "Some of these results are doubtful; see the notes after them.", "substrate": {"formula": "BaMg2As2", "space_group": "P-3m1", "lattice_lengths_A": [4.468, 4.468, 7.729], "face": "(0001)", "cells_in_the_ending": 1, "outer_planes_before_relaxing": "Mg, As at 0.8 Å, Ba at 2.9 Å", "on_the_relaxed_bare_face": "each element's outermost atom lies at a depth of 0.0 Å for Mg, 0.6 Å for As and 2.8 Å for Ba", "hse06_gap_eV": 1.57, "r2scan_rvv10_gap_without_spin_orbit_coupling_eV": 1.4, "spin_orbit_coupling_included": true, "bare_ionisation_energy_eV": 4.26, "bare_electron_affinity_eV": 2.68}, "film": {"formula": "Ti2AlN", "space_group": "P6_3/mmc", "lattice_lengths_A": [2.975, 2.975, 13.605], "face": "(0001)", "cells_in_the_ending": 1, "outer_planes_before_relaxing": "Ti, N at 1.2 Å, Ti at 2.3 Å", "on_the_relaxed_bare_face": "each element's outermost atom lies at a depth of 0.0 Å for Ti, 1.1 Å for N and 4.5 Å for Al", "note": "The lattice lengths are the unstrained crystal's, and the bare levels the strained film's.", "bare_work_function_eV": 4.88}, "fit": "9 cells of Ti₂AlN(0001) on 4 of BaMg₂As₂(0001), with [2-1-10] along [11-20], in 69.2 Å² and 132 atoms; the film is strained by +0.1% and +0.1% in the plane and +0.0% along its normal", "values": {"electron_barrier_eV": 0.06, "hole_barrier_eV": 1.51, "work_of_separation_J_per_m2": 2.05, "shortest_distance_across_A": 2.66, "interface_dipole_eV": 2.13}, "standard_errors": {"electron_barrier_eV": 0.2, "hole_barrier_eV": 0.2, "interface_dipole_eV": 0.2}, "definitions": {"electron_barrier_eV": "The substrate's conduction edge less the Fermi level.", "hole_barrier_eV": "The Fermi level less the substrate's valence edge.", "work_of_separation_J_per_m2": "The energy to part the interface into two relaxed slabs, with the film still strained.", "shortest_distance_across_A": "The shortest distance between an atom of the substrate and one of the film.", "interface_dipole_eV": "How far joining raises the film's levels against the substrate's, from where a common vacuum level puts them.", "standard_errors": "Rough allowances for tied endings, a field in a slab, charge in r²SCAN's bands or a semimetal's gap on the k-mesh. They aren't statistical, and leave out the method's own error."}, "search": ["the learned potential PET-MAD, with D3's dispersion, relaxed 32 placings of 2 pairs of endings, and has a work of separation of 2.44 J/m² for this one", "BaMg₂As₂ ends, before relaxing and in one cell of its face, in Mg, As at 0.8 Å, Ba at 2.9 Å", "Ti₂AlN ends, before relaxing and in one cell of its face, in Ti, N at 1.2 Å, Ti at 2.3 Å"], "other_endings": ["in the same DFT with Ti₂AlN ending in Al, Ti at 2.2 Å, which ranks 1.26 J/m² behind: electron barrier 0.31 eV, hole barrier 1.26 eV, dipole +1.05 eV and work of separation 0.80 J/m², with a bare work function of 4.04 eV for Ti₂AlN and Al–Mg nearest across (its joined cell's furthest atom, of As, moved 0.44 Å)"], "bonding": "shortest distance across 2.66 Å (Ti–As, the film's atom first); contacts within 1.17 times their covalent radii and 0.7 Å of both atoms' shortest: Ti–As 13.0 per nm² at 2.66–2.94 Å, Ti–Mg 17.4 per nm² at 2.74–3.15 Å", "structure": {"cell_A": [[8.936, 0.0, 0.0], [-4.468, 7.739, 0.0], [0.0, 0.0, 48.0]], "symbols": "Mg As Ba As Mg Mg As Ba As Mg Mg As Ba As Mg Mg As Ba As Mg Mg As Ba As Mg Mg As Ba As Mg Mg As Ba As Mg Mg As Ba As Mg Mg As Ba As Mg Mg As Ba As Mg Mg As Ba As Mg Mg As Ba As Mg Al Ti N Ti Al Ti N Ti Al Ti N Ti Al Ti N Ti Al Ti N Ti Al Ti N Ti Al Ti N Ti Al Ti N Ti Al Ti N Ti Al Ti N Ti Al Ti N Ti Al Ti N Ti Al Ti N Ti Al Ti N Ti Al Ti N Ti Al Ti N Ti Al Ti N Ti Al Ti N Ti", "substrate_atoms": 60, "positions_from_the_learned_potential_A": [[2.23, 1.29, 6.7], [-0.0, 2.58, 7.27], [0.0, 0.0, 9.47], [2.23, 1.29, 11.58], [0.0, 2.58, 12.38], [2.23, 1.29, 14.27], [0.0, 2.58, 15.07], [0.0, 0.0, 17.19], [2.23, 1.29, 19.31], [0.0, 2.58, 20.1], [2.23, 1.29, 22.0], [0.0, 2.58, 22.8], [-0.0, 0.04, 24.57], [2.71, 1.25, 27.8], [0.02, 1.66, 27.73], [-0.0, 5.16, 6.7], [-2.24, 6.45, 7.27], [-2.23, 3.87, 9.47], [0.0, 5.16, 11.58], [-2.23, 6.45, 12.38], [0.0, 5.16, 14.27], [-2.23, 6.45, 15.07], [-2.23, 3.87, 17.19], [0.0, 5.16, 19.31], [-2.23, 6.45, 20.1], [0.0, 5.16, 22.0], [-2.23, 6.45, 22.8], [-2.13, 3.78, 24.93], [0.0, 4.7, 27.91], [-2.64, 6.29, 27.73], [6.7, 1.29, 6.7], [4.46, 2.58, 7.27], [4.47, 0.0, 9.47], [6.7, 1.29, 11.58], [4.47, 2.58, 12.38], [6.7, 1.29, 14.27], [4.47, 2.58, 15.07], [4.47, 0.0, 17.19], [6.7, 1.29, 19.31], [4.47, 2.58, 20.1], [6.7, 1.29, 22.0], [4.47, 2.58, 22.8], [4.47, 0.01, 25.03], [6.26, 1.27, 27.8], [4.47, 3.34, 27.74], [4.46, 5.16, 6.7], [2.23, 6.45, 7.27], [2.24, 3.87, 9.47], [4.47, 5.16, 11.58], [2.23, 6.45, 12.38], [4.47, 5.16, 14.27], [2.23, 6.45, 15.07], [2.23, 3.87, 17.19], [4.47, 5.16, 19.31], [2.23, 6.45, 20.1], [4.47, 5.16, 22.0], [2.23, 6.45, 22.8], [2.13, 3.77, 24.94], [4.47, 5.3, 26.18], [2.64, 6.29, 27.73], [2.98, 6.31, 41.3], [1.49, 5.45, 39.08], [1.49, 7.17, 37.91], [2.98, 6.31, 36.75], [1.49, 5.45, 34.54], [2.99, 6.32, 32.32], [1.49, 7.18, 31.14], [1.48, 5.43, 30.08], [-2.97, 6.31, 41.3], [4.47, 5.45, 39.08], [4.47, 7.17, 37.91], [-2.98, 6.31, 36.75], [4.47, 5.45, 34.54], [-2.98, 6.31, 32.32], [4.47, 7.17, 31.18], [4.47, 5.43, 29.99], [0.01, 6.31, 41.3], [-1.48, 5.45, 39.08], [-1.49, 7.17, 37.91], [0.0, 6.31, 36.75], [-1.48, 5.45, 34.54], [0.0, 6.34, 32.32], [-1.48, 7.18, 31.14], [-1.48, 5.43, 30.08], [4.47, 3.73, 41.3], [2.98, 2.87, 39.08], [2.98, 4.59, 37.91], [4.47, 3.73, 36.75], [2.98, 2.87, 34.54], [4.47, 3.72, 32.32], [2.99, 4.59, 31.2], [2.96, 2.86, 30.04], [-1.48, 3.73, 41.3], [5.96, 2.87, 39.08], [5.96, 4.59, 37.91], [-1.49, 3.73, 36.75], [5.96, 2.87, 34.54], [-1.5, 3.73, 32.35], [5.95, 4.59, 31.2], [5.97, 2.86, 30.05], [1.5, 3.73, 41.3], [0.0, 2.87, 39.08], [0.0, 4.59, 37.91], [1.49, 3.73, 36.75], [0.0, 2.87, 34.54], [1.5, 3.73, 32.35], [0.0, 4.61, 31.27], [-0.0, 2.94, 30.12], [5.96, 1.15, 41.3], [4.47, 0.29, 39.08], [4.47, 2.01, 37.91], [5.96, 1.15, 36.75], [4.47, 0.29, 34.54], [5.95, 1.14, 32.3], [4.47, 1.99, 31.12], [4.47, 0.31, 29.87], [0.01, 1.15, 41.3], [7.45, 0.29, 39.08], [7.45, 2.01, 37.91], [0.0, 1.15, 36.75], [7.45, 0.29, 34.54], [0.0, 1.15, 32.33], [7.46, 2.01, 31.19], [7.47, 0.3, 30.0], [2.98, 1.15, 41.3], [1.49, 0.29, 39.08], [1.49, 2.01, 37.91], [2.98, 1.15, 36.75], [1.49, 0.29, 34.54], [2.99, 1.14, 32.3], [1.48, 2.01, 31.19], [1.47, 0.3, 30.0]], "relaxed_positions_A": [[2.23, 1.29, 6.7], [-0.0, 2.58, 7.27], [0.0, 0.0, 9.47], [2.23, 1.29, 11.58], [0.0, 2.58, 12.38], [2.23, 1.29, 14.27], [0.0, 2.58, 15.07], [0.0, 0.0, 17.19], [2.23, 1.29, 19.31], [0.0, 2.58, 20.1], [2.23, 1.29, 22.0], [0.0, 2.58, 22.8], [-0.0, 0.04, 24.6], [2.7, 1.23, 27.82], [0.02, 1.75, 27.68], [-0.0, 5.16, 6.7], [-2.24, 6.45, 7.27], [-2.23, 3.87, 9.47], [0.0, 5.16, 11.58], [-2.23, 6.45, 12.38], [0.0, 5.16, 14.27], [-2.23, 6.45, 15.07], [-2.23, 3.87, 17.19], [0.0, 5.16, 19.31], [-2.23, 6.45, 20.1], [0.0, 5.16, 22.0], [-2.23, 6.45, 22.8], [-2.08, 3.74, 25.0], [0.01, 4.88, 27.9], [-2.68, 6.29, 27.72], [6.7, 1.29, 6.7], [4.46, 2.58, 7.27], [4.47, 0.0, 9.47], [6.7, 1.29, 11.58], [4.47, 2.58, 12.38], [6.7, 1.29, 14.27], [4.47, 2.58, 15.07], [4.47, 0.0, 17.19], [6.7, 1.29, 19.31], [4.47, 2.58, 20.1], [6.7, 1.29, 22.0], [4.47, 2.58, 22.8], [4.47, 0.01, 25.11], [6.26, 1.24, 27.82], [4.47, 3.3, 27.74], [4.46, 5.16, 6.7], [2.23, 6.45, 7.27], [2.24, 3.87, 9.47], [4.47, 5.16, 11.58], [2.23, 6.45, 12.38], [4.47, 5.16, 14.27], [2.23, 6.45, 15.07], [2.23, 3.87, 17.19], [4.47, 5.16, 19.31], [2.23, 6.45, 20.1], [4.47, 5.16, 22.0], [2.23, 6.45, 22.8], [2.08, 3.76, 24.99], [4.47, 5.25, 26.15], [2.68, 6.3, 27.73], [2.99, 6.33, 41.35], [1.49, 5.47, 39.13], [1.49, 7.19, 37.96], [2.98, 6.33, 36.8], [1.49, 5.47, 34.59], [2.98, 6.33, 32.34], [1.49, 7.2, 31.15], [1.48, 5.44, 30.09], [-2.97, 6.33, 41.35], [4.47, 5.47, 39.13], [4.47, 7.19, 37.96], [-2.97, 6.33, 36.8], [4.47, 5.47, 34.59], [-2.98, 6.34, 32.34], [4.47, 7.18, 31.18], [4.47, 5.45, 30.04], [0.01, 6.33, 41.35], [-1.48, 5.47, 39.13], [-1.48, 7.19, 37.96], [0.0, 6.33, 36.8], [-1.48, 5.47, 34.59], [0.0, 6.37, 32.35], [-1.48, 7.19, 31.15], [-1.47, 5.44, 30.09], [4.47, 3.75, 41.35], [2.98, 2.89, 39.13], [2.98, 4.61, 37.96], [4.47, 3.75, 36.8], [2.98, 2.89, 34.59], [4.47, 3.74, 32.35], [2.99, 4.6, 31.21], [2.95, 2.88, 30.05], [-1.48, 3.75, 41.35], [5.96, 2.89, 39.13], [5.96, 4.61, 37.96], [-1.48, 3.75, 36.8], [5.96, 2.89, 34.59], [-1.5, 3.75, 32.39], [5.96, 4.61, 31.21], [5.99, 2.88, 30.05], [1.5, 3.75, 41.35], [0.01, 2.89, 39.13], [0.0, 4.61, 37.96], [1.49, 3.75, 36.8], [0.01, 2.89, 34.59], [1.51, 3.75, 32.39], [0.0, 4.63, 31.28], [-0.0, 2.97, 30.13], [5.96, 1.17, 41.35], [4.47, 0.31, 39.13], [4.47, 2.03, 37.96], [5.96, 1.17, 36.8], [4.47, 0.31, 34.59], [5.95, 1.16, 32.33], [4.47, 2.01, 31.14], [4.47, 0.31, 29.86], [0.01, 1.17, 41.35], [7.45, 0.31, 39.13], [7.45, 2.03, 37.96], [0.0, 1.17, 36.8], [7.45, 0.31, 34.59], [0.0, 1.16, 32.36], [7.46, 2.03, 31.21], [7.48, 0.34, 30.0], [2.99, 1.17, 41.35], [1.49, 0.31, 39.13], [1.49, 2.03, 37.96], [2.98, 1.17, 36.8], [1.49, 0.31, 34.59], [3.0, 1.16, 32.33], [1.48, 2.03, 31.2], [1.46, 0.34, 30.0]], "largest_force_eV_per_A": 0.033}, "notes_on_the_results": {"warnings": ["The Fermi level has reached r²SCAN's own conduction band, whose carriers hold it back, so the barriers are less sure. The edges are read just behind the relaxed atoms."]}, "run_times": ["structure search with the learned potential PET-MAD and D3 (132 atoms): 190 s on 16 vCPUs (AMD EPYC).", "r²SCAN+rVV10 potentials and edges of a bulk crystal in our DFT code (5 atoms): 4 s on 16 vCPUs (AMD EPYC).", "HSE06 band edges of a bulk crystal in our DFT code (5 atoms): 6 s on 16 vCPUs (AMD EPYC).", "r²SCAN+rVV10 relaxation of a slab in our DFT code, 5 runs (60 to 132 atoms): 28 to 296 s each on 16 vCPUs (AMD EPYC).", "r²SCAN+rVV10 single point of a slab in our DFT code, 5 runs (60 to 132 atoms): 50 to 442 s each on 16 vCPUs (AMD EPYC, Intel Xeon)."]}